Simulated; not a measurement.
{"formula": "Ti2Te", "space_group": "Pnnm", "property": "orbital make-up of the electronic states", "method": {"name": "r²SCAN, with Löwdin's projections of the states", "program": "our DFT code", "known_error": "In our tests on 61 crystals, our DFT code and VASP agreed within 0.05 eV on a centre and 1 point on a share nine times in ten, but another choice of orbitals often changes a share by 10 to 60% of itself, and typically moves a centre by 0.1 eV, or by 0.3 for an early metal's d and 0.7 for a metal's p."}, "notes": ["Our DFT code projects the states on free atoms' orbitals, made orthogonal by Löwdin's method, and our own script averages over energy, so counts and shares are approximate.", "A shell's centre is the mean energy of the middle 80% of its filled states, over all its element's atoms, and its marks are the means around their 10% and 90% points. Its count includes its share of the bonds, so a formally empty shell has one too.", "Energies are from the Fermi level, and states are counted down to −17 eV. A shell may have gaps between its marks, so its centre is a mean and needn't be a level. Weight in a distant band can pull a mark far out, and the centre too.", "Densities of states are of both spins, and are converged to about 5%, except beside narrow peaks and in dips. Those at the Fermi level are averaged over about 0.1 eV, so beside a steep edge they take in its tail.", "The rest of the states lies in shells that aren't named, such as most elements' outer s, or in no orbital, as between the atoms. Most metals' empty p shells aren't projected on, so their neighbours' counts and shares take in part of that weight.", "These states are calculated without spin–orbit coupling, which would split Te 5p."], "caution": "The crystal's structure or ground state is in some doubt; see the notes after the results.", "values": {"filled_shells": {"Ti 3d": {"electrons_per_atom": 3.1, "centre_eV": -1.57, "lower_mark_eV": -5.0, "upper_mark_eV": -0.3}, "Te 5s": {"electrons_per_atom": 1.7, "centre_eV": -13.18, "lower_mark_eV": -13.9, "upper_mark_eV": -10.9}, "Te 5p": {"electrons_per_atom": 4.4, "centre_eV": -5.03, "lower_mark_eV": -6.7, "upper_mark_eV": -3.1}}, "states_at_the_fermi_level_per_eV_per_atom": 0.64, "mean_states_per_eV_per_atom_in_ranges_from_the_fermi_level": {"−1.5 to 0 eV": 0.93, "−0.3 to 0 eV": 0.67, "0 to 0.3 eV": 0.6, "0 to 1.5 eV": 1.12}, "shares_at_the_fermi_level_percent": {"Ti 3d": 91, "Te 5p": 3, "the rest": 6}, "states_at_the_fermi_level_per_eV_per_atom_of_its_element": {"Ti 3d": 0.87, "Te 5s": 0.007, "Te 5p": 0.066}}, "structure": {"cell": {"a": 12.319, "b": 15.246, "c": 3.695}, "sites": [["Ti", "4g", 0.027, 0.102, 0], ["Ti", "4g", 0.08, 0.5709, 0], ["Ti", "4g", 0.3165, 0.6994, 0], ["Ti", "4g", 0.3729, 0.4794, 0], ["Ti", "4g", 0.4027, 0.9267, 0], ["Ti", "4g", 0.3958, 0.2327, 0], ["Te", "4g", 0.0605, 0.2892, 0], ["Te", "4g", 0.1934, 0.8503, 0], ["Te", "4g", 0.2558, 0.0802, 0]], "relaxed_in": "r²SCAN", "starting_structure": "a guess, made by putting other elements into a known structure and scaling its cell"}, "ground_state": {"method": "r²SCAN", "program": "our DFT code", "energy_above_hull_meV_per_atom": 68, "magnetic_order": "antiferromagnetic"}, "notes_on_the_results": {"notes": ["Within 1.5 eV of the Fermi level the density of states, per eV and atom and averaged over about 0.1 eV, is highest (1.70) at the upper end of that range. Within 1.5 eV of the Fermi level it is lowest (0.60) at +0.25 eV.", "The remaining notes are on the crystal's structure and ground state.", "The crystal's relaxation moved far from the starting structure.", "Another structure of this formula, one built by analogy with a form of Hf₂Te, in space group C2/m, lies 34 meV per atom below the crystal.", "DFT often gives a metal weak moments that the real one lacks, so this one's may not be real."]}, "run_times": {"this_property": ["Our DFT code, r²SCAN single point with density of states (36 atoms, 90 k-points, 540-point k-mesh for the density of states, spin-polarised): 38 min on 16 vCPUs (Intel Xeon)."]}}